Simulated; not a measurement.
{"series": "On fluorinated monoclinic ZrO₂(-111), with 18.0 F per nm², one Zr atom takes one CH₃CN after another", "what_changes": "their number", "about": "These values are gathered from the members' own records, and the series may have further members that aren't given here. A pair of members is compared in the methods that have both. The methods disagree on it if two put it in opposite orders, each by more than any stated margin, and it's otherwise too close to tell if one is within that margin. Signs are counted likewise. A percentage is null where the mean size is within the margin. Agreement between methods doesn't show that they're right.", "quantities": [{"quantity": "the energy to take up the last ligand, in eV", "methods_and_checks": ["A model of a step in thermal atomic layer etching. Materials and reagents are varied systematically, so this pair needn't be a known or workable etch. Each value is the energy of its equation's right side less the left, so a large positive one is a very unfavourable step. What isn't in square brackets is a gas. Each gas is the one written molecule, though some would condense or form dimers, as those of Al and Ga do strongly. Plane-wave PAW DFT, with no zero-point terms. Learned potentials proposed the structures, r²SCAN+rVV10 converged them, and any other method is a single point on those. RPBE has no dispersion term, so can put a state that dispersion binds, as it does a large adsorbed molecule, far too high. This sort of step hasn't been checked against measurements on surfaces. With two or more ligands on the atom, one search alone can miss a far lower form. "], "members": [{"member": "1", "note": "[surface] + CH₃CN → [Zr with 1 CH₃CN]. It starts from a rebuilt surface, 0.85 eV below the prepared one in r²SCAN+rVV10, in which the Zr atom has already come out onto the surface, 6.4 Å from its site, and has 6 F as neighbours. An O and an F have also traded sites 8 Å from that atom, which gives 0.2 eV of that gain. With 1 CH₃CN, 1 of the surface's own O has changed site. That state's energy includes this, on which the methods can differ much. The whole face can rebuild to a lower form. Its own record lists a doubt.", "r²SCAN+rVV10": -1.66, "HSE06-D3(BJ)": -1.65, "rev-vdW-DF2": -1.36, "RPBE": -0.12, "ωB97M-V": -1.71}, {"member": "2", "note": "[Zr with 1 CH₃CN] + CH₃CN → [Zr with 2 CH₃CN]. It starts from a rebuilt surface, 0.85 eV below the prepared one in r²SCAN+rVV10, in which the Zr atom has already come out onto the surface, 6.4 Å from its site, and has 6 F as neighbours. An O and an F have also traded sites 8 Å from that atom, which gives 0.2 eV of that gain. With 1 CH₃CN, 1 of the surface's own O has changed site. That state's energy includes this, on which the methods can differ much. With 2 CH₃CN, 1 of the surface's own O has changed site. That state's energy includes this, on which the methods can differ much. With 2 CH₃CN, the Zr atom has moved 6.4 Å from its place in the rebuilt surface. The whole face can rebuild to a lower form. Its own record lists a doubt.", "r²SCAN+rVV10": -1.13, "HSE06-D3(BJ)": -0.98, "rev-vdW-DF2": -0.9, "RPBE": 0.06, "ωB97M-V": -1.13}], "agreement": {"margin": 0.03, "all methods but RPBE": {"on_each_member's_sign": {"agree": 2, "disagree": 0}, "on_each_pair's_order": {"agree": 1, "disagree": 0}}, "all methods": {"on_each_member's_sign": {"agree": 1, "disagree": 1}, "on_each_pair's_order": {"agree": 1, "disagree": 0}}, "HSE06-D3(BJ) against r²SCAN+rVV10": {"on_each_member's_sign": {"agree": 2, "disagree": 0}, "on_each_pair's_order": {"agree": 1, "disagree": 0}, "mean_difference": 0.08, "mean_absolute_difference_as_percent_of_the_mean_size": 5.7, "mean_absolute_difference_in_changes_between_members_as_percent_of_their_mean_size": 26.4}, "rev-vdW-DF2 against r²SCAN+rVV10": {"on_each_member's_sign": {"agree": 2, "disagree": 0}, "on_each_pair's_order": {"agree": 1, "disagree": 0}, "mean_difference": 0.265, "mean_absolute_difference_as_percent_of_the_mean_size": 19.0, "mean_absolute_difference_in_changes_between_members_as_percent_of_their_mean_size": 13.2}, "ωB97M-V against r²SCAN+rVV10": {"on_each_member's_sign": {"agree": 2, "disagree": 0}, "on_each_pair's_order": {"agree": 1, "disagree": 0}, "mean_difference": -0.025, "mean_absolute_difference_as_percent_of_the_mean_size": 1.8, "mean_absolute_difference_in_changes_between_members_as_percent_of_their_mean_size": 9.4}, "RPBE against r²SCAN+rVV10": {"on_each_member's_sign": {"agree": 1, "disagree": 1}, "on_each_pair's_order": {"agree": 1, "disagree": 0}, "mean_difference": 1.36, "mean_absolute_difference_as_percent_of_the_mean_size": 97.8, "mean_absolute_difference_in_changes_between_members_as_percent_of_their_mean_size": 66.0}}}, {"quantity": "the energy for the atom to leave with its ligands, in eV", "methods_and_checks": ["A model of a step in thermal atomic layer etching. Materials and reagents are varied systematically, so this pair needn't be a known or workable etch. Each value is the energy of its equation's right side less the left, so a large positive one is a very unfavourable step. What isn't in square brackets is a gas. Each gas is the one written molecule, though some would condense or form dimers, as those of Al and Ga do strongly. Plane-wave PAW DFT, with no zero-point terms. Learned potentials proposed the structures, r²SCAN+rVV10 converged them, and any other method is a single point on those. RPBE has no dispersion term, so can put a state that dispersion binds, as it does a large adsorbed molecule, far too high. This sort of step hasn't been checked against measurements on surfaces. With two or more ligands on the atom, one search alone can miss a far lower form. "], "members": [{"member": "1", "note": "[Zr with 1 CH₃CN] → [vacancy] + ZrF₄(CH₃CN). It starts from a rebuilt surface, 0.85 eV below the prepared one in r²SCAN+rVV10, in which the Zr atom has already come out onto the surface, 6.4 Å from its site, and has 6 F as neighbours. An O and an F have also traded sites 8 Å from that atom, which gives 0.2 eV of that gain. With 1 CH₃CN, 1 of the surface's own O has changed site. That state's energy includes this, on which the methods can differ much. The whole face can rebuild to a lower form. Its own record lists a doubt.", "r²SCAN+rVV10": 3.5, "HSE06-D3(BJ)": 3.36, "rev-vdW-DF2": 2.75, "RPBE": 0.55, "ωB97M-V": 3.62}, {"member": "2", "note": "[Zr with 2 CH₃CN] → [vacancy] + ZrF₄(CH₃CN)₂. It starts from a rebuilt surface, 0.85 eV below the prepared one in r²SCAN+rVV10, in which the Zr atom has already come out onto the surface, 6.4 Å from its site, and has 6 F as neighbours. An O and an F have also traded sites 8 Å from that atom, which gives 0.2 eV of that gain. With 2 CH₃CN, 1 of the surface's own O has changed site. That state's energy includes this, on which the methods can differ much. With 2 CH₃CN, the Zr atom has moved 6.4 Å from its place in the rebuilt surface. The whole face can rebuild to a lower form. Its own record lists a doubt.", "r²SCAN+rVV10": 4.13, "HSE06-D3(BJ)": 3.9, "rev-vdW-DF2": 3.24, "RPBE": 0.33, "ωB97M-V": 4.26}], "agreement": {"margin": 0.03, "all methods but RPBE": {"on_each_member's_sign": {"agree": 2, "disagree": 0}, "on_each_pair's_order": {"agree": 1, "disagree": 0}}, "all methods": {"on_each_member's_sign": {"agree": 2, "disagree": 0}, "on_each_pair's_order": {"agree": 0, "disagree": 1}}, "HSE06-D3(BJ) against r²SCAN+rVV10": {"on_each_member's_sign": {"agree": 2, "disagree": 0}, "on_each_pair's_order": {"agree": 1, "disagree": 0}, "mean_difference": -0.185, "mean_absolute_difference_as_percent_of_the_mean_size": 4.8, "mean_absolute_difference_in_changes_between_members_as_percent_of_their_mean_size": 14.3}, "rev-vdW-DF2 against r²SCAN+rVV10": {"on_each_member's_sign": {"agree": 2, "disagree": 0}, "on_each_pair's_order": {"agree": 1, "disagree": 0}, "mean_difference": -0.82, "mean_absolute_difference_as_percent_of_the_mean_size": 21.5, "mean_absolute_difference_in_changes_between_members_as_percent_of_their_mean_size": 22.2}, "ωB97M-V against r²SCAN+rVV10": {"on_each_member's_sign": {"agree": 2, "disagree": 0}, "on_each_pair's_order": {"agree": 1, "disagree": 0}, "mean_difference": 0.125, "mean_absolute_difference_as_percent_of_the_mean_size": 3.3, "mean_absolute_difference_in_changes_between_members_as_percent_of_their_mean_size": 1.6}, "RPBE against r²SCAN+rVV10": {"on_each_member's_sign": {"agree": 2, "disagree": 0}, "on_each_pair's_order": {"agree": 0, "disagree": 1}, "mean_difference": -3.38, "mean_absolute_difference_as_percent_of_the_mean_size": 88.5, "mean_absolute_difference_in_changes_between_members_as_percent_of_their_mean_size": 134.9}}}, {"quantity": "the energy of the whole removal from this site, in eV", "methods_and_checks": ["A model of a step in thermal atomic layer etching. Materials and reagents are varied systematically, so this pair needn't be a known or workable etch. Each value is the energy of its equation's right side less the left, so a large positive one is a very unfavourable step. What isn't in square brackets is a gas. Each gas is the one written molecule, though some would condense or form dimers, as those of Al and Ga do strongly. Plane-wave PAW DFT, with no zero-point terms. Learned potentials proposed the structures, r²SCAN+rVV10 converged them, and any other method is a single point on those. RPBE has no dispersion term, so can put a state that dispersion binds, as it does a large adsorbed molecule, far too high. This sort of step hasn't been checked against measurements on surfaces. With two or more ligands on the atom, one search alone can miss a far lower form. "], "members": [{"member": "1", "note": "[surface] + CH₃CN → [vacancy] + ZrF₄(CH₃CN). It starts from a rebuilt surface, 0.85 eV below the prepared one in r²SCAN+rVV10, in which the Zr atom has already come out onto the surface, 6.4 Å from its site, and has 6 F as neighbours. An O and an F have also traded sites 8 Å from that atom, which gives 0.2 eV of that gain. The whole face can rebuild to a lower form. Its own record lists a doubt.", "r²SCAN+rVV10": 1.85, "HSE06-D3(BJ)": 1.71, "rev-vdW-DF2": 1.39, "RPBE": 0.42, "ωB97M-V": 1.91}, {"member": "2", "note": "[surface] + 2 CH₃CN → [vacancy] + ZrF₄(CH₃CN)₂. It starts from a rebuilt surface, 0.85 eV below the prepared one in r²SCAN+rVV10, in which the Zr atom has already come out onto the surface, 6.4 Å from its site, and has 6 F as neighbours. An O and an F have also traded sites 8 Å from that atom, which gives 0.2 eV of that gain. The whole face can rebuild to a lower form. Its own record lists a doubt.", "r²SCAN+rVV10": 1.35, "HSE06-D3(BJ)": 1.28, "rev-vdW-DF2": 0.98, "RPBE": 0.27, "ωB97M-V": 1.42}], "agreement": {"margin": 0.03, "all methods but RPBE": {"on_each_member's_sign": {"agree": 2, "disagree": 0}, "on_each_pair's_order": {"agree": 1, "disagree": 0}}, "all methods": {"on_each_member's_sign": {"agree": 2, "disagree": 0}, "on_each_pair's_order": {"agree": 1, "disagree": 0}}, "HSE06-D3(BJ) against r²SCAN+rVV10": {"on_each_member's_sign": {"agree": 2, "disagree": 0}, "on_each_pair's_order": {"agree": 1, "disagree": 0}, "mean_difference": -0.105, "mean_absolute_difference_as_percent_of_the_mean_size": 6.6, "mean_absolute_difference_in_changes_between_members_as_percent_of_their_mean_size": 14.0}, "rev-vdW-DF2 against r²SCAN+rVV10": {"on_each_member's_sign": {"agree": 2, "disagree": 0}, "on_each_pair's_order": {"agree": 1, "disagree": 0}, "mean_difference": -0.415, "mean_absolute_difference_as_percent_of_the_mean_size": 25.9, "mean_absolute_difference_in_changes_between_members_as_percent_of_their_mean_size": 18.0}, "ωB97M-V against r²SCAN+rVV10": {"on_each_member's_sign": {"agree": 2, "disagree": 0}, "on_each_pair's_order": {"agree": 1, "disagree": 0}, "mean_difference": 0.065, "mean_absolute_difference_as_percent_of_the_mean_size": 4.1, "mean_absolute_difference_in_changes_between_members_as_percent_of_their_mean_size": 2.0}, "RPBE against r²SCAN+rVV10": {"on_each_member's_sign": {"agree": 2, "disagree": 0}, "on_each_pair's_order": {"agree": 1, "disagree": 0}, "mean_difference": -1.26, "mean_absolute_difference_as_percent_of_the_mean_size": 78.4, "mean_absolute_difference_in_changes_between_members_as_percent_of_their_mean_size": 70.0}}}]}